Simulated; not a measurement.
{"series": "Competing phases: perovskite PbTiO₃ with n times 1 Zr for Ti, with its cations in a quasi-random order, stress-free", "what_changes": "the share", "about": "These values are gathered from the members' own records, and the series may have further members that aren't given here. A pair of members is compared in the methods that have both. The methods disagree on it if two put it in opposite orders, each by more than any stated margin, and it's otherwise too close to tell if one is within that margin. Signs are counted likewise. A percentage is null where the mean size is within the margin. Agreement between methods doesn't show that they're right.", "quantities": [{"quantity": "its energy over the compounds into which it could split, in meV per formula unit", "methods_and_checks": ["DFT in VASP at 0 K, in small ordered cells, from structures that the learned potential PET-MAD proposed. Each functional has its own relaxations, but for HSE06, which is on the r²SCAN+rVV10 structures. For such cells it has no check against measurements. A doped cell is one arrangement in one shape of cell, either of which can decide the sign of a change."], "members": [{"member": "n = 1 in 8 formula units, Pb₈Ti₇ZrO₂₄", "note": "The functionals end in different forms of the perovskite cell, whose framework's bonds number 47 in r²SCAN+rVV10, 45 in PBEsol and 48 in the LDA.", "r²SCAN+rVV10": 23.3, "PBEsol": 23.5, "LDA": 26.4, "HSE06": 24.6}, {"member": "n = 2 in 8 formula units, Pb₈Ti₆Zr₂O₂₄", "note": "As the cell repeats, its added Zr atoms form endless rows of sites under 4 Å apart. The functionals end in different forms of the perovskite cell, whose framework's bonds number 42 in r²SCAN+rVV10, 42 in PBEsol and 48 in the LDA.", "r²SCAN+rVV10": 27.8, "PBEsol": 28.4, "LDA": 41.1, "HSE06": 16.0}, {"member": "n = 4 in 8 formula units, Pb₈Ti₄Zr₄O₂₄", "note": "As the cell repeats, its added Zr atoms form an endless network of sites under 4 Å apart.", "r²SCAN+rVV10": 62.5, "PBEsol": 59.2, "LDA": 60.6, "HSE06": 73.0}, {"member": "n = 6 in 8 formula units, Pb₈Ti₂Zr₆O₂₄", "note": "As the cell repeats, its remaining Ti atoms form endless rows of sites under 4 Å apart.", "r²SCAN+rVV10": 37.7, "PBEsol": 35.6, "LDA": 36.9, "HSE06": 43.9}], "agreement": {"margin": 1.5, "all methods": {"on_each_member's_sign": {"agree": 4, "disagree": 0}, "on_each_pair's_order": {"agree": 4, "disagree": 2}}, "PBEsol against r²SCAN+rVV10": {"on_each_member's_sign": {"agree": 4, "disagree": 0}, "on_each_pair's_order": {"agree": 6, "disagree": 0}, "mean_difference": -1.15, "mean_absolute_difference_as_percent_of_the_mean_size": 4.1, "mean_absolute_difference_in_changes_between_members_as_percent_of_their_mean_size": 11.0}, "LDA against r²SCAN+rVV10": {"on_each_member's_sign": {"agree": 4, "disagree": 0}, "on_each_pair's_order": {"agree": 5, "disagree": 1}, "mean_difference": 3.42, "mean_absolute_difference_as_percent_of_the_mean_size": 12.6, "mean_absolute_difference_in_changes_between_members_as_percent_of_their_mean_size": 38.8}, "HSE06 against r²SCAN+rVV10": {"on_each_member's_sign": {"agree": 4, "disagree": 0}, "on_each_pair's_order": {"agree": 5, "disagree": 1}, "mean_difference": 1.55, "mean_absolute_difference_as_percent_of_the_mean_size": 19.7, "mean_absolute_difference_in_changes_between_members_as_percent_of_their_mean_size": 56.3}}}]}